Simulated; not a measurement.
{"material": "C2/m Ni₃Sn₄(20-1) on I4₁/amd HfSiO₄(100)", "family": "metals on semiconductors and insulators", "design": {"substrate": "HfSiO4", "film": "Ni3Sn4", "fit": 1}, "method": "One abrupt interface between two stoichiometric slabs in vacuum, at 0 K, with the film strained to the substrate. Each crystal was relaxed beforehand in r²SCAN+rVV10 in VASP. The learned potential PET-MAD ranked its faces and endings, and with D3 chose the arrangement, and but for a ferromagnet set the film's thinning and inner displacements and each slab's far face, which DFT holds as they are. r²SCAN+rVV10 in our DFT code (PAW, 480 eV, dipole correction) relaxed up to 6 Å on each side of the interface, and the same atoms of each slab alone, for up to three pairs of endings. The values are those of the pair with the highest work of separation less what its two cuts cost in the potential. Band edges are those of the unstrained bulk crystals in HSE06, plus any spin–orbit shift from r²SCAN in VASP, lined up by the atoms' potentials in each slab's middle, and followed to the interface along any field there.", "check_against_measurements": {"summary": "The barriers were compared with published measurements on 249 pairs, whatever face was measured and with a pair's two barriers related by its measured gap, and were 0.45 eV off for electrons and 0.53 for holes (root mean square), with the largest misses on wide gaps. Their differences between two substrates under one metal beat predicting none, though for electrons only narrowly without the gaps of over 5 eV, but those between two metals on one substrate didn't: they were 0.44 eV off against 0.38, though 70% of those measured at 0.2 eV or more had the right sign. The works were compared with those of 62 pairs, mostly from liquid drops on ceramics or glass and then raised by 28% (the median by which the solid metals' calculated surface energies exceed their liquids' measured surface tensions), and were 0.76 J/m² too high on average, most of all on nitrides, SiC and diamond, and their differences were worse than predicting none (1.04 against 0.54 J/m²). The dipole is unchecked. Where two metals' barriers were calculated to differ by 0.65 eV or more, the measured difference was typically a third of that, so a ranking of metals is the calculation's, and may not hold in real contacts. The 25 electron barriers that were calculated at 0.6 eV or less, with 1.5 eV or more for holes, were 0.5 eV too low on average. About a fifth of the library was added after this comparison: most of its magnets, ordered alloys and semimetals, every crystal of over 24 atoms, and those with Pr, Nd or a noble gas. Eleven electron barriers with those metals, seven of them Cr's, were then 0.77 eV off, or 0.43 without Cr on BN, which was 2.2 eV too low. Three more were stopped unfinished.", "properties": {"electron barrier": {"bar": "missed, with an error in a change of substrate of 0.63 eV, against a bar of 0.40 and 1.31 for predicting no change", "least_change_taken_as_resolved": "0.65 eV"}, "hole barrier": {"bar": "missed, with an error in a change of substrate of 0.80 eV, against a bar of 0.40 and 1.71 for predicting no change", "least_change_taken_as_resolved": "0.8 eV"}}, "failed": {"a barrier's change between two metals on one substrate": "an error of 0.44 eV, against a bar of 0.40 and 0.38 for predicting no change", "work of separation": "an error in a change of 1.04 J/m², against a bar of 0.45 and 0.54 for predicting no change"}}, "known_limit": "Against measurements of liquid metals on crystals with a gap, this method's works of separation did worse than predicting no change. They are those of ideal, clean faces, and can be many times the measured ones, above all on diamond, SiC and nitrides. Where a line on other endings gives only their values, their warnings weren't printed. Such an ending may have a field, charge in its bands, next to no gap or rearranged atoms, as about half of those in a test of junctions did.", "warnings": ["Nothing tests whether the two crystals would react, or whether this interface could be grown. Other faces, endings or oxygen contents can give very different values."], "substrate": {"formula": "HfSiO4", "space_group": "I4_1/amd", "lattice_lengths_A": [6.557, 6.557, 5.963], "face": "(100)", "cells_in_the_ending": 1, "outer_planes_before_relaxing": "O₂, Hf₂Si₂O₄ at 1.2 Å, O₂ at 2.4 Å", "hse06_gap_eV": 7.29, "spin_orbit_coupling_included": true, "bare_ionisation_energy_eV": 9.15, "bare_electron_affinity_eV": 1.86}, "film": {"formula": "Ni3Sn4", "space_group": "C2/m", "lattice_lengths_A": [12.135, 4.041, 5.201], "face": "(20-1)", "cells_in_the_ending": 1, "outer_planes_before_relaxing": "Sn, Ni at 0.3 Å, Ni at 0.7 Å, Ni at 1.2 Å", "bare_work_function_eV": 4.36}, "fit": "3 cells of Ni₃Sn₄(20-1) on 2 of HfSiO₄(100), with [1-32] along [01-1], in 78.2 Å² and 207 atoms; the film is strained by −1.6% and −4.7% in the plane and +2.3% along its normal", "values": {"electron_barrier_eV": 2.54, "hole_barrier_eV": 4.75, "work_of_separation_J_per_m2": 0.61, "shortest_distance_across_A": 1.99, "interface_dipole_eV": -0.05}, "standard_errors": {}, "definitions": {"electron_barrier_eV": "The substrate's conduction edge less the Fermi level.", "hole_barrier_eV": "The Fermi level less the substrate's valence edge.", "work_of_separation_J_per_m2": "The energy to part the interface into two relaxed slabs, with the film still strained.", "shortest_distance_across_A": "The shortest distance between an atom of the substrate and one of the film.", "interface_dipole_eV": "How far joining raises the film's levels against the substrate's, from where a common vacuum level puts them."}, "search": ["the learned potential PET-MAD, with D3's dispersion, relaxed 30 placings of 3 pairs of endings, and has a work of separation of 0.65 J/m² for this one", "HfSiO₄ ends, before relaxing and in one cell of its face, in O₂, Hf₂Si₂O₄ at 1.2 Å, O₂ at 2.4 Å", "Ni₃Sn₄ ends, before relaxing and in one cell of its face, in Sn, Ni at 0.3 Å, Ni at 0.7 Å, Ni at 1.2 Å"], "other_endings": ["in the same DFT with Ni₃Sn₄ ending in Sn₂, Sn at 1.6 Å, Ni at 1.9 Å, Ni at 2.4 Å, which ranks 0.13 J/m² behind: electron barrier 2.76 eV, hole barrier 4.53 eV, dipole −0.01 eV and work of separation 0.47 J/m²", "in the same DFT with Ni₃Sn₄ ending in Sn, Sn at 1.3 Å, Ni at 1.7 Å, Ni at 2.1 Å, which ranks 0.23 J/m² behind: electron barrier 2.51 eV, hole barrier 4.78 eV, dipole +0.00 eV and work of separation 0.39 J/m²"], "bonding": "shortest distance across 1.99 Å (Ni–O, the film's atom first); contacts within 1.17 times their covalent radii and 0.7 Å of both atoms' shortest: Ni–O 2.6 per nm² at 1.99–2.18 Å, Sn–O 1.3 per nm² at 2.17 Å, Sn–Hf 1.3 per nm² at 3.11 Å", "structure": {"cell_A": [[5.963, 6.557, 0.0], [-5.963, 6.557, 0.0], [0.0, 0.0, 46.08]], "symbols": "O O Hf Hf Si Si O O O O O O O O Hf Hf Si Si O O O O O O O O Hf Hf Si Si O O O O O O O O Hf Hf Si Si O O O O O O O O Hf Hf Si Si O O O O O O O O Hf Hf Si Si O O O O O O O O Hf Hf Si Si O O O O O O O O Hf Hf Si Si O O O O O O O O Hf Hf Si Si O O O O O O O O Hf Hf Si Si O O O O O O O O Hf Hf Si Si O O O O O O O O Hf Hf Si Si O O O O O O Sn Sn Sn Ni Ni Ni Sn Sn Sn Sn Ni Ni Ni Sn Sn Sn Sn Ni Ni Ni Sn Sn Sn Sn Ni Ni Ni Sn Sn Sn Sn Ni Ni Ni Sn Sn Sn Sn Ni Ni Ni Sn Sn Sn Sn Ni Ni Ni Sn Sn Sn Sn Ni Ni Ni Sn Sn Sn Sn Ni Ni Ni Sn", "substrate_atoms": 144, "positions_from_the_learned_potential_A": [[-1.24, 9.83, 6.71], [-0.25, 6.56, 6.71], [-4.54, 6.56, 7.94], [-2.91, 9.83, 7.94], [-0.04, 3.28, 7.77], [-1.46, 6.55, 7.77], [1.11, 2.09, 7.76], [-2.6, 7.74, 7.76], [1.11, 4.46, 7.76], [3.36, 5.37, 7.76], [-0.48, 6.56, 9.11], [-1.02, 9.84, 9.12], [1.88, 6.56, 9.96], [2.59, 3.28, 9.96], [-1.47, 9.84, 11.17], [-0.02, 6.56, 11.17], [2.97, 6.56, 11.17], [1.5, 3.28, 11.18], [4.04, 5.34, 11.18], [0.43, 4.49, 11.18], [-1.92, 7.77, 11.18], [0.43, 2.06, 11.18], [2.57, 3.28, 12.39], [1.9, 6.56, 12.39], [-1.08, 9.84, 13.24], [5.55, 6.56, 13.24], [1.49, 6.56, 14.46], [-2.98, 9.84, 14.46], [0.0, 3.28, 14.46], [4.47, 6.56, 14.46], [1.08, 2.07, 14.46], [-2.57, 7.77, 14.46], [1.08, 4.49, 14.46], [3.4, 5.34, 14.46], [-0.41, 6.56, 15.67], [-1.08, 9.84, 15.67], [1.9, 6.56, 16.52], [2.57, 3.28, 16.52], [-1.49, 9.84, 17.73], [-0.0, 6.56, 17.73], [2.98, 6.56, 17.73], [1.49, 3.28, 17.73], [4.06, 5.34, 17.73], [0.41, 4.49, 17.73], [-1.9, 7.77, 17.73], [0.41, 2.07, 17.73], [2.57, 3.28, 18.95], [1.9, 6.56, 18.95], [-1.08, 9.84, 19.8], [5.55, 6.56, 19.8], [1.5, 6.56, 20.98], [2.96, 3.28, 20.99], [-0.01, 3.28, 21.01], [4.46, 6.56, 20.99], [1.07, 2.06, 21.03], [-2.56, 7.77, 21.02], [1.07, 4.49, 21.03], [3.4, 5.34, 21.01], [-0.41, 6.56, 22.22], [-1.08, 9.85, 22.24], [1.93, 6.54, 23.07], [2.54, 3.28, 23.11], [-1.5, 9.83, 24.26], [-5.95, 6.55, 24.21], [-2.97, 6.57, 24.27], [1.51, 3.28, 24.38], [4.1, 5.35, 24.34], [0.38, 4.46, 24.37], [-1.88, 7.78, 24.29], [0.38, 2.08, 24.4], [2.65, 3.3, 25.53], [-4.13, 6.62, 25.41], [-1.24, 3.28, 6.71], [5.71, 6.56, 6.71], [1.42, 6.56, 7.94], [-2.91, 3.28, 7.94], [-0.04, 9.83, 7.77], [4.51, 6.55, 7.77], [1.11, 8.65, 7.76], [3.36, 7.74, 7.76], [1.11, 11.02, 7.76], [-2.6, 5.37, 7.76], [5.49, 6.56, 9.11], [-1.02, 3.28, 9.12], [-4.08, 6.56, 9.96], [2.59, 9.84, 9.96], [-1.47, 3.28, 11.17], [5.94, 6.56, 11.17], [-2.99, 6.56, 11.17], [1.5, 9.83, 11.18], [-1.92, 5.34, 11.18], [0.43, 11.05, 11.18], [4.04, 7.77, 11.18], [0.43, 8.62, 11.18], [2.57, 9.84, 12.39], [-4.06, 6.56, 12.39], [-1.08, 3.28, 13.24], [-0.41, 6.56, 13.24], [-4.47, 6.56, 14.46], [2.98, 9.84, 14.46], [-0.0, 9.84, 14.46], [-1.49, 6.56, 14.46], [1.08, 8.62, 14.46], [3.4, 7.77, 14.46], [1.08, 11.05, 14.46], [-2.57, 5.34, 14.46], [5.55, 6.56, 15.67], [-1.08, 3.28, 15.67], [-4.06, 6.56, 16.52], [2.57, 9.84, 16.52], [-1.49, 3.28, 17.73], [-0.0, 13.11, 17.73], [-2.98, 6.56, 17.73], [1.49, 9.84, 17.73], [-1.9, 5.34, 17.73], [0.41, 11.05, 17.73], [4.06, 7.77, 17.73], [0.41, 8.62, 17.73], [2.57, 9.84, 18.95], [-4.06, 6.56, 18.95], [-1.08, 3.28, 19.8], [-0.41, 6.56, 19.8], [-4.46, 6.56, 20.97], [2.97, 9.84, 20.99], [-0.01, 9.84, 21.01], [-1.49, 6.56, 21.0], [1.07, 8.63, 21.03], [3.4, 7.77, 21.02], [1.06, 11.05, 21.02], [-2.56, 5.34, 21.01], [5.54, 6.56, 22.23], [-1.08, 3.27, 22.23], [-4.05, 6.53, 23.05], [2.55, 9.85, 23.11], [-1.52, 3.29, 24.26], [0.05, 6.55, 24.22], [2.96, 6.51, 24.34], [1.54, 9.85, 24.4], [-1.87, 5.38, 24.32], [0.41, 11.04, 24.43], [4.06, 7.74, 24.37], [0.44, 8.64, 24.35], [2.72, 9.9, 25.51], [1.84, 6.44, 25.49], [-0.23, 8.07, 39.37], [-2.21, 10.46, 39.14], [-0.22, 12.48, 37.81], [-0.22, 9.92, 37.38], [-0.22, 7.31, 36.94], [3.75, 4.77, 36.45], [-2.21, 8.73, 36.28], [-0.22, 10.8, 34.84], [-0.22, 6.52, 34.55], [-2.21, 8.6, 33.24], [-0.22, 12.56, 32.91], [-0.22, 9.98, 32.45], [-0.2, 7.36, 32.01], [3.75, 4.82, 31.64], [-2.21, 6.82, 30.39], [-0.2, 9.13, 30.13], [3.7, 4.68, 28.58], [-2.21, 8.58, 28.6], [1.77, 6.13, 27.63], [-0.26, 10.06, 27.78], [-0.34, 7.66, 27.21], [3.75, 8.07, 39.37], [1.76, 10.46, 39.14], [-2.21, 5.93, 37.81], [-2.21, 3.36, 37.38], [3.75, 7.31, 36.94], [-4.2, 4.77, 36.45], [1.77, 8.73, 36.28], [-2.21, 4.24, 34.84], [3.75, 6.52, 34.55], [1.76, 8.6, 33.24], [-2.21, 6.0, 32.91], [-2.21, 3.43, 32.45], [3.72, 7.4, 31.97], [-4.21, 4.81, 31.64], [1.75, 6.77, 30.22], [-2.17, 2.69, 30.03], [-4.18, 4.64, 28.57], [1.76, 8.59, 28.5], [-0.24, 12.61, 27.98], [-2.34, 3.43, 27.33], [3.86, 7.53, 27.33], [-4.2, 8.07, 39.37], [-0.22, 3.9, 39.14], [1.76, 5.93, 37.81], [1.76, 3.36, 37.38], [-4.2, 7.31, 36.94], [-0.22, 4.77, 36.45], [-0.22, 2.17, 36.28], [1.77, 4.24, 34.84], [-4.2, 6.52, 34.55], [-0.22, 2.04, 33.24], [1.76, 6.0, 32.91], [1.76, 3.43, 32.45], [-4.2, 7.41, 32.0], [-0.22, 4.8, 31.63], [-0.22, 0.33, 30.37], [1.71, 2.71, 30.08], [-0.19, 4.53, 27.75], [-0.18, 2.1, 28.47], [-2.14, 6.03, 28.04], [1.94, 3.35, 27.46], [-4.16, 7.42, 27.4]], "relaxed_positions_A": [[-1.24, 9.83, 6.71], [-0.25, 6.56, 6.71], [-4.54, 6.56, 7.94], [-2.91, 9.83, 7.94], [-0.04, 3.28, 7.77], [-1.46, 6.55, 7.77], [1.11, 2.09, 7.76], [-2.6, 7.74, 7.76], [1.11, 4.46, 7.76], [3.36, 5.37, 7.76], [-0.48, 6.56, 9.11], [-1.02, 9.84, 9.12], [1.88, 6.56, 9.96], [2.59, 3.28, 9.96], [-1.47, 9.84, 11.17], [-0.02, 6.56, 11.17], [2.97, 6.56, 11.17], [1.5, 3.28, 11.18], [4.04, 5.34, 11.18], [0.43, 4.49, 11.18], [-1.92, 7.77, 11.18], [0.43, 2.06, 11.18], [2.57, 3.28, 12.39], [1.9, 6.56, 12.39], [-1.08, 9.84, 13.24], [5.55, 6.56, 13.24], [1.49, 6.56, 14.46], [-2.98, 9.84, 14.46], [0.0, 3.28, 14.46], [4.47, 6.56, 14.46], [1.08, 2.07, 14.46], [-2.57, 7.77, 14.46], [1.08, 4.49, 14.46], [3.4, 5.34, 14.46], [-0.41, 6.56, 15.67], [-1.08, 9.84, 15.67], [1.9, 6.56, 16.52], [2.57, 3.28, 16.52], [-1.49, 9.84, 17.73], [0.0, 6.56, 17.73], [2.98, 6.56, 17.73], [1.49, 3.28, 17.73], [4.06, 5.34, 17.73], [0.41, 4.49, 17.73], [-1.9, 7.77, 17.73], [0.41, 2.07, 17.73], [2.57, 3.28, 18.95], [1.9, 6.56, 18.95], [-1.08, 9.84, 19.8], [5.55, 6.56, 19.8], [1.49, 6.57, 21.0], [2.96, 3.29, 21.03], [-0.01, 3.28, 21.02], [4.47, 6.56, 21.0], [1.07, 2.07, 21.03], [-2.56, 7.78, 21.02], [1.07, 4.5, 21.01], [3.4, 5.35, 21.0], [-0.4, 6.57, 22.23], [-1.09, 9.87, 22.24], [1.95, 6.55, 23.02], [2.54, 3.31, 23.11], [-1.5, 9.85, 24.3], [-5.94, 6.58, 24.22], [-2.97, 6.59, 24.29], [1.52, 3.3, 24.41], [4.11, 5.38, 24.31], [0.4, 4.5, 24.4], [-1.89, 7.8, 24.26], [0.4, 2.1, 24.39], [2.67, 3.3, 25.55], [-4.13, 6.63, 25.43], [-1.24, 3.28, 6.71], [5.71, 6.56, 6.71], [1.42, 6.56, 7.94], [-2.91, 3.28, 7.94], [-0.04, 9.83, 7.77], [4.51, 6.55, 7.77], [1.11, 8.65, 7.76], [3.36, 7.74, 7.76], [1.11, 11.02, 7.76], [-2.6, 5.37, 7.76], [5.49, 6.56, 9.11], [-1.02, 3.28, 9.12], [-4.08, 6.56, 9.96], [2.59, 9.84, 9.96], [-1.47, 3.28, 11.17], [5.94, 6.56, 11.17], [-2.99, 6.56, 11.17], [1.5, 9.83, 11.18], [-1.92, 5.34, 11.18], [0.43, 11.05, 11.18], [4.04, 7.77, 11.18], [0.43, 8.62, 11.18], [2.57, 9.84, 12.39], [-4.06, 6.56, 12.39], [-1.08, 3.28, 13.24], [-0.41, 6.56, 13.24], [-4.47, 6.56, 14.46], [2.98, 9.84, 14.46], [0.0, 9.84, 14.46], [-1.49, 6.56, 14.46], [1.08, 8.62, 14.46], [3.4, 7.77, 14.46], [1.08, 11.05, 14.46], [-2.57, 5.34, 14.46], [5.55, 6.56, 15.67], [-1.08, 3.28, 15.67], [-4.06, 6.56, 16.52], [2.57, 9.84, 16.52], [-1.49, 3.28, 17.73], [0.0, 13.11, 17.73], [-2.98, 6.56, 17.73], [1.49, 9.84, 17.73], [-1.9, 5.34, 17.73], [0.41, 11.05, 17.73], [4.06, 7.77, 17.73], [0.41, 8.62, 17.73], [2.57, 9.84, 18.95], [-4.06, 6.56, 18.95], [-1.08, 3.28, 19.8], [-0.41, 6.56, 19.8], [-4.46, 6.56, 21.0], [2.97, 9.85, 21.03], [-0.01, 9.85, 21.02], [-1.48, 6.57, 21.02], [1.07, 8.64, 21.03], [3.41, 7.78, 21.01], [1.06, 11.06, 21.01], [-2.56, 5.35, 21.01], [5.56, 6.56, 22.21], [-1.08, 3.29, 22.24], [-4.04, 6.55, 23.05], [2.55, 9.89, 23.09], [-1.5, 3.31, 24.29], [0.07, 6.59, 24.3], [2.99, 6.56, 24.28], [1.53, 9.87, 24.38], [-1.87, 5.39, 24.33], [0.42, 11.07, 24.42], [4.1, 7.76, 24.27], [0.42, 8.68, 24.3], [2.71, 9.85, 25.49], [1.89, 6.58, 25.44], [-0.29, 7.95, 39.55], [-2.28, 10.34, 39.31], [-0.29, 12.36, 37.99], [-0.29, 9.79, 37.56], [-0.29, 7.19, 37.11], [3.69, 4.65, 36.63], [-2.28, 8.61, 36.46], [-0.29, 10.68, 35.02], [-0.29, 6.4, 34.73], [-2.28, 8.47, 33.42], [-0.29, 12.43, 33.08], [-0.29, 9.86, 32.63], [-0.29, 7.26, 32.24], [3.69, 4.69, 31.78], [-2.28, 6.7, 30.57], [-0.28, 9.0, 30.29], [3.67, 4.48, 28.62], [-2.26, 8.39, 28.72], [1.63, 5.91, 28.23], [-0.32, 9.81, 27.88], [-0.35, 7.39, 27.28], [3.68, 7.95, 39.55], [1.7, 10.34, 39.31], [-2.28, 5.8, 37.99], [-2.28, 3.24, 37.56], [3.68, 7.19, 37.11], [-4.26, 4.65, 36.63], [1.7, 8.61, 36.46], [-2.28, 4.12, 35.02], [3.68, 6.4, 34.73], [1.7, 8.47, 33.42], [-2.28, 5.88, 33.08], [-2.28, 3.3, 32.63], [3.69, 7.28, 32.2], [-4.28, 4.69, 31.77], [1.7, 6.73, 30.57], [-2.24, 2.57, 30.17], [-4.23, 4.42, 28.44], [1.69, 8.4, 28.67], [-0.3, 12.46, 28.09], [-2.36, 3.19, 27.27], [3.65, 7.29, 27.47], [-4.27, 7.95, 39.55], [-0.29, 3.78, 39.31], [1.7, 5.8, 37.99], [1.7, 3.24, 37.56], [-4.27, 7.19, 37.11], [-0.29, 4.65, 36.63], [-0.29, 2.05, 36.46], [1.7, 4.12, 35.02], [-4.27, 6.4, 34.73], [-0.29, 1.92, 33.42], [1.7, 5.88, 33.08], [1.7, 3.3, 32.63], [-4.28, 7.28, 32.18], [-0.29, 4.68, 31.77], [-0.3, 0.19, 30.48], [1.65, 2.57, 30.2], [-0.29, 4.37, 27.82], [-0.3, 1.91, 28.56], [-2.22, 5.88, 28.25], [1.84, 3.21, 27.57], [-4.21, 7.28, 27.5]], "largest_force_eV_per_A": 0.076}, "run_times": ["structure search with the learned potential PET-MAD and D3 (207 atoms): 721 s on 16 vCPUs (AMD EPYC).", "r²SCAN+rVV10 potentials and edges of a bulk crystal in our DFT code (12 atoms): 7 s on 16 vCPUs (AMD EPYC).", "HSE06 band edges of a bulk crystal in our DFT code (12 atoms): 29 s on 16 vCPUs (Intel Xeon).", "r²SCAN+rVV10 relaxation of a slab in our DFT code, 7 runs (63 to 207 atoms): 73 to 1,994 s each on 16 vCPUs (AMD EPYC, Intel Xeon).", "r²SCAN+rVV10 single point of a slab in our DFT code, 3 runs (207 atoms): 265 to 354 s each on 60 vCPUs (AMD EPYC).", "r²SCAN+rVV10 single point of a slab in our DFT code, 4 runs (63 to 144 atoms): 50 to 231 s each on 16 vCPUs (AMD EPYC)."]}